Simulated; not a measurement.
{"material": "R3m Sb₂TeSe₂(0001) on F-43m GaAs(111)B", "family": "junctions of semiconductors and insulators", "design": {"substrate": "GaAs", "film": "Sb2TeSe2", "fit": 1}, "method": "One abrupt interface between two stoichiometric slabs in vacuum, at 0 K, with the film strained to the substrate. Indices are on the axes of each space group's standard setting. Each crystal was relaxed beforehand in r²SCAN+rVV10 in VASP. The learned potential PET-MAD ranked its faces and endings, and with D3 chose the arrangement, and but for magnetic metals and some other magnets set the film's thinning and inner displacements and each slab's far face, which DFT holds as they are. r²SCAN+rVV10 in our DFT code (PAW, 480 eV, dipole correction) relaxed up to 6 Å on each side of the interface, and the same atoms of each slab alone, for up to three pairs of endings. The values are those of the pair with the highest work of separation less the cost of its two cuts, which is the potential's. Band edges are those of the unstrained bulk crystals in HSE06, plus any spin–orbit shift, lined up by the atoms' potentials in each slab's middle, and followed to the interface along any field there. The spin–orbit shifts of Sb₂TeSe₂ are HSE06's own, on that build. They're how far the whole zone's edges move, against the mean potential, when the coupling is turned on. The spin–orbit shifts of GaAs are from r²SCAN in VASP. A bare slab's levels follow its field only until a band edge reaches the Fermi level, but the dipole follows it all the way, as the joined cell's levels do.", "check_against_measurements": {"summary": "The valence offsets were compared with published measurements on 103 pairs, whatever face was measured, and the conduction offsets on 40, many of them derived from measured gaps. They were 0.91 and 0.93 eV off (root mean square). Half of the valence offsets were within 0.38 eV, but 19 missed by over 1 eV, and the worst by 3.9 eV. Sorted afterwards, those with a face that is said to be made neutral by a partly filled plane, or with a warning of a field, did no better than predicting no change, and those with a gap of over 6 eV were about 1.2 eV off. The work and the dipole are unchecked. About a fifth of the library was added after this comparison: most of its magnets, ordered alloys and semimetals, every crystal of over 24 atoms, and those with Pr, Nd or a noble gas.", "properties": {"valence offset": {"bar": "missed, with a mean error in a change of 0.92 eV, against a bar of 0.35 and 1.76 for predicting no change", "least_change_taken_as_resolved": "0.95 eV"}, "conduction offset": {"bar": "missed, with a mean error in a change of 0.70 eV, against a bar of 0.35 and 1.42 for predicting no change", "least_change_taken_as_resolved": "0.95 eV"}}}, "known_limit": "Our DFT code often warns that a k-mesh, which is shifted off Γ, lacks the crystal's symmetry. For 107 bulk crystals with that warning, the HSE06 gaps were within 0.1 eV of VASP's. Its effect on the slabs is untested.", "warnings": ["Nothing tests how far the two crystals would react in time, or whether this interface could be grown. Other faces, endings or oxygen contents can give very different values."], "caution": "Some of these results are doubtful; see the notes after them.", "substrate": {"formula": "GaAs", "space_group": "F-43m", "lattice_lengths_A": [5.65, 5.65, 5.65], "face": "(111)B", "cells_in_the_ending": 4, "outer_planes_before_relaxing": "Ga, As₄ at 2.4 Å", "on_the_relaxed_bare_face": "each element's outermost atom lies at a depth of 0.0 Å for Ga and 1.0 Å for As", "hse06_gap_eV": 1.31, "r2scan_rvv10_gap_without_spin_orbit_coupling_eV": 1.02, "spin_orbit_coupling_included": true, "bare_ionisation_energy_eV": 4.86, "bare_electron_affinity_eV": 3.55}, "film": {"formula": "Sb2TeSe2", "space_group": "R3m", "lattice_lengths_A": [4.113, 4.113, 29.757], "face": "(0001)", "cells_in_the_ending": 1, "outer_planes_before_relaxing": "Te, Sb at 1.8 Å", "on_the_relaxed_bare_face": "each element's outermost atom lies at a depth of 0.0 Å for Te, 1.8 Å for Sb and 3.7 Å for Se", "note": "The lattice lengths are the unstrained crystal's, and the bare levels the strained film's.", "hse06_gap_eV": 0.33, "r2scan_rvv10_gap_without_spin_orbit_coupling_eV": 0.57, "spin_orbit_coupling_included": true, "bare_ionisation_energy_eV": null, "bare_electron_affinity_eV": null}, "fit": "4 cells of Sb₂TeSe₂(0001) on 4 of GaAs(111)B, with [2-1-10] along [10-1], in 55.3 Å² and 116 atoms; the film is strained by −2.9% and −2.9% in the plane and +3.5% along its normal", "values": {"valence_offset_eV": null, "conduction_offset_eV": null, "work_of_separation_J_per_m2": 0.34, "shortest_distance_across_A": 2.67, "interface_dipole_eV": null, "alignment": null}, "standard_errors": {"valence_offset_eV": null, "conduction_offset_eV": null, "interface_dipole_eV": null}, "definitions": {"valence_offset_eV": "The film's valence edge less the substrate's.", "conduction_offset_eV": "The film's conduction edge less the substrate's.", "work_of_separation_J_per_m2": "The energy to part the interface into two relaxed slabs, with the film still strained.", "shortest_distance_across_A": "The shortest distance between an atom of the substrate and one of the film.", "interface_dipole_eV": "How far joining raises the film's levels against the substrate's, from where a common vacuum level puts them.", "standard_errors": "Rough allowances for tied endings, a field in a slab, charge in r²SCAN's bands or a semimetal's gap on the k-mesh. They aren't statistical, and leave out the method's own error."}, "search": ["the learned potential PET-MAD, with D3's dispersion, relaxed 32 placings of 2 pairs of endings, and has a work of separation of 0.45 J/m² for this one", "GaAs(111)B is made neutral by a partly filled outer plane, and ends, before relaxing and in 4 cells of its face, in Ga, As₄ at 2.4 Å", "Sb₂TeSe₂ ends, before relaxing and in one cell of its face, in Te, Sb at 1.8 Å"], "other_endings": null, "bonding": "shortest distance across 2.67 Å (Te–Ga, the film's atom first); contacts within 1.17 times their covalent radii and 0.7 Å of both atoms' shortest: Te–Ga 5.4 per nm² at 2.67–2.68 Å", "structure": {"cell_A": [[7.99, 0.0, 0.0], [-3.995, 6.919, 0.0], [0.0, 0.0, 64.0]], "symbols": "Ga Ga Ga As As As As Ga Ga Ga Ga As As As As Ga Ga Ga Ga As As As As Ga Ga Ga Ga As As As As Ga Ga Ga Ga As As As As Ga Ga Ga Ga As As As As Ga Ga Ga Ga As As As As Ga Se Sb Se Sb Te Se Sb Se Sb Te Se Sb Se Sb Te Se Sb Se Sb Te Se Sb Se Sb Te Se Sb Se Sb Te Se Sb Se Sb Te Se Sb Se Sb Te Se Sb Se Sb Te Se Sb Se Sb Te Se Sb Se Sb Te Se Sb Se Sb Te", "substrate_atoms": 56, "positions_from_the_learned_potential_A": [[2.15, 5.67, 6.62], [3.99, 2.48, 6.62], [-2.15, 5.67, 6.62], [-1.75, 3.31, 6.7], [-0.0, 0.29, 6.71], [1.74, 3.31, 6.7], [-0.0, 6.91, 6.77], [0.0, 0.0, 9.19], [-1.99, 3.45, 9.19], [0.0, 6.92, 9.26], [1.99, 3.45, 9.18], [0.0, 4.6, 10.05], [1.99, 1.16, 10.05], [4.0, 4.61, 10.04], [6.0, 1.15, 10.05], [2.0, 1.15, 12.49], [-0.0, 4.61, 12.49], [5.99, 1.15, 12.49], [3.99, 4.61, 12.49], [2.0, 5.77, 13.3], [3.99, 2.31, 13.3], [-2.0, 5.77, 13.3], [-0.0, 2.31, 13.3], [3.99, 2.31, 15.75], [2.0, 5.77, 15.75], [0.0, 2.31, 15.75], [-2.0, 5.77, 15.75], [0.0, 0.0, 16.57], [5.99, 3.46, 16.57], [3.99, 0.0, 16.57], [2.0, 3.46, 16.57], [5.99, 3.46, 19.01], [0.0, 0.0, 19.01], [2.0, 3.46, 19.01], [3.99, 0.0, 19.01], [2.0, 1.15, 19.83], [-0.0, 4.61, 19.83], [5.99, 1.15, 19.83], [3.99, 4.61, 19.83], [-0.0, 4.61, 22.27], [2.0, 1.15, 22.27], [3.99, 4.61, 22.27], [5.99, 1.15, 22.27], [4.01, 2.3, 23.08], [2.0, 5.78, 23.08], [-0.02, 2.3, 23.08], [-2.0, 5.77, 23.11], [1.99, 5.92, 25.54], [4.13, 2.23, 25.54], [-2.0, 5.77, 25.59], [-0.14, 2.23, 25.54], [-2.0, 3.48, 26.55], [-3.99, 6.91, 26.55], [2.0, 3.46, 25.93], [-0.02, 6.91, 26.55], [1.99, 3.46, 28.24], [1.99, 3.46, 57.38], [3.99, 2.3, 55.83], [1.99, 1.15, 53.94], [1.99, 3.46, 52.03], [-0.01, 2.3, 50.21], [1.99, 1.15, 47.11], [1.99, 3.45, 45.55], [-0.01, 2.3, 43.68], [1.99, 1.15, 41.76], [1.99, 3.45, 39.94], [-0.01, 2.3, 36.85], [1.99, 1.15, 35.28], [1.99, 3.46, 33.47], [-2.0, 5.76, 32.0], [2.0, 1.06, 29.42], [3.99, 6.92, 57.38], [-2.0, 5.76, 55.83], [3.99, 4.61, 53.94], [3.99, 6.91, 52.03], [1.99, 5.76, 50.21], [3.99, 4.61, 47.11], [3.99, 6.91, 45.55], [1.99, 5.76, 43.68], [3.99, 4.61, 41.76], [3.99, 6.91, 39.94], [1.99, 5.76, 36.85], [3.99, 4.61, 35.28], [4.0, 6.91, 33.38], [3.98, 2.31, 31.18], [4.07, 4.66, 29.42], [5.99, 3.46, 57.38], [-0.01, 2.3, 55.83], [5.98, 1.15, 53.94], [5.98, 3.46, 52.03], [3.99, 2.3, 50.21], [5.98, 1.15, 47.11], [5.98, 3.45, 45.55], [3.99, 2.3, 43.68], [5.98, 1.15, 41.76], [5.98, 3.45, 39.94], [3.99, 2.3, 36.85], [5.98, 1.15, 35.28], [5.98, 3.47, 33.37], [1.99, 5.74, 31.18], [5.99, 1.15, 29.41], [-0.01, 6.92, 57.38], [1.99, 5.76, 55.83], [-0.01, 4.61, 53.94], [-0.01, 6.91, 52.03], [-2.01, 5.76, 50.21], [-0.01, 4.61, 47.11], [-0.01, 6.91, 45.55], [-2.01, 5.76, 43.68], [-0.01, 4.61, 41.76], [-0.01, 6.91, 39.94], [-2.01, 5.76, 36.85], [-0.01, 4.61, 35.28], [-0.02, 6.91, 33.38], [0.02, 2.31, 31.18], [-0.08, 4.66, 29.42]], "relaxed_positions_A": [[2.15, 5.67, 6.62], [3.99, 2.48, 6.62], [-2.15, 5.67, 6.62], [-1.75, 3.31, 6.7], [-0.0, 0.29, 6.71], [1.74, 3.31, 6.7], [-0.0, 6.91, 6.77], [0.0, 0.0, 9.19], [-1.99, 3.45, 9.19], [0.0, 6.92, 9.26], [1.99, 3.45, 9.18], [0.0, 4.6, 10.05], [1.99, 1.16, 10.05], [4.0, 4.61, 10.04], [6.0, 1.15, 10.05], [2.0, 1.15, 12.49], [0.0, 4.61, 12.49], [5.99, 1.15, 12.49], [3.99, 4.61, 12.49], [2.0, 5.77, 13.3], [3.99, 2.31, 13.3], [-2.0, 5.77, 13.3], [0.0, 2.31, 13.3], [3.99, 2.31, 15.75], [2.0, 5.77, 15.75], [0.0, 2.31, 15.75], [-2.0, 5.77, 15.75], [0.0, 0.0, 16.57], [5.99, 3.46, 16.57], [3.99, 0.0, 16.57], [2.0, 3.46, 16.57], [5.99, 3.46, 19.01], [0.0, 0.0, 19.01], [2.0, 3.46, 19.01], [3.99, 0.0, 19.01], [2.0, 1.15, 19.83], [0.0, 4.61, 19.83], [5.99, 1.15, 19.83], [3.99, 4.61, 19.83], [0.0, 4.61, 22.27], [2.0, 1.15, 22.27], [3.99, 4.61, 22.27], [5.99, 1.15, 22.27], [4.01, 2.3, 23.08], [2.0, 5.78, 23.08], [-0.01, 2.3, 23.08], [-2.0, 5.77, 23.12], [2.0, 5.92, 25.55], [4.13, 2.23, 25.55], [-2.01, 5.77, 25.61], [-0.13, 2.23, 25.55], [-2.0, 3.47, 26.55], [-3.99, 6.92, 26.56], [2.0, 3.46, 25.91], [-0.01, 6.91, 26.55], [1.97, 3.47, 28.23], [1.98, 3.47, 57.29], [3.97, 2.32, 55.73], [1.97, 1.17, 53.85], [1.97, 3.47, 51.94], [-0.02, 2.32, 50.11], [1.97, 1.16, 47.02], [1.97, 3.47, 45.45], [-0.02, 2.31, 43.59], [1.97, 1.16, 41.67], [1.97, 3.47, 39.84], [-0.02, 2.31, 36.75], [1.97, 1.16, 35.18], [1.96, 3.48, 33.37], [-2.02, 5.77, 31.92], [1.96, 1.05, 29.39], [3.97, 6.93, 57.29], [-2.02, 5.78, 55.73], [3.97, 4.63, 53.85], [3.97, 6.93, 51.94], [1.97, 5.78, 50.11], [3.97, 4.62, 47.02], [3.97, 6.93, 45.45], [1.97, 5.77, 43.59], [3.97, 4.62, 41.67], [3.97, 6.93, 39.84], [1.97, 5.77, 36.75], [3.97, 4.62, 35.18], [3.98, 6.93, 33.28], [3.96, 2.32, 31.14], [4.06, 4.69, 29.39], [5.97, 3.47, 57.29], [-0.02, 2.32, 55.73], [5.97, 1.17, 53.85], [5.97, 3.47, 51.94], [3.97, 2.32, 50.11], [5.97, 1.16, 47.02], [5.97, 3.47, 45.45], [3.97, 2.31, 43.59], [5.97, 1.16, 41.67], [5.97, 3.47, 39.84], [3.97, 2.31, 36.75], [5.97, 1.16, 35.18], [5.95, 3.47, 33.28], [1.96, 5.81, 31.11], [5.95, 1.17, 29.27], [-0.02, 6.93, 57.29], [1.98, 5.78, 55.73], [-0.02, 4.63, 53.85], [-0.02, 6.93, 51.94], [-2.02, 5.78, 50.11], [-0.02, 4.62, 47.02], [-0.02, 6.93, 45.45], [-2.02, 5.77, 43.59], [-0.02, 4.62, 41.67], [-0.02, 6.93, 39.84], [-2.02, 5.77, 36.75], [-0.02, 4.62, 35.18], [-0.03, 6.95, 33.28], [-0.06, 2.31, 31.11], [-0.13, 4.68, 29.35]], "largest_force_eV_per_A": 0.034}, "notes_on_the_results": {"warnings": ["The slab of GaAs carries a field. The values are less sure for that.", "Alone, the slab of GaAs has states deep in its gap, as a face that isn't fully reconstructed does. Its bare levels, the dipole and the work may therefore be far from a real surface's, and so may the line-up where the crystals hardly bond.", "The slab of Sb₂TeSe₂ carries a field. The values are less sure for that.", "In the slab of Sb₂TeSe₂, the elements' potentials have shifted from the bulk's by amounts that differ by 0.35 eV, and their mean places its edges.", "Alone, the slab of Sb₂TeSe₂ has states deep in its gap, as a face that isn't fully reconstructed does. Its bare levels, the dipole and the work may therefore be far from a real surface's, and so may the line-up where the crystals hardly bond.", "Spin–orbit coupling may close or invert Sb₂TeSe₂'s gap, so its edges may be out by a few tenths of an eV.", "Alone, the slab of GaAs has rearranged, moving an atom of Ga by 2.6 Å. Its bare levels are that slab's, and the work is measured against it.", "The comparison with measurements had no search of the whole zone, and took every spin–orbit shift from r²SCAN, so it doesn't test how the edges of Sb₂TeSe₂ are found here."], "why_null": "Values of bare_ionisation_energy_eV, bare_electron_affinity_eV, valence_offset_eV, conduction_offset_eV, interface_dipole_eV, alignment and other_endings that aren't known to be sound are left out."}, "run_times": ["structure search with the learned potential PET-MAD and D3 (116 atoms): 244 s on 16 vCPUs (AMD EPYC).", "r²SCAN+rVV10 potentials and edges of a bulk crystal in our DFT code, 2 runs (2 to 5 atoms): 6 to 9 s each on 16 vCPUs (AMD EPYC, Intel Xeon).", "HSE06 band edges of a bulk crystal in our DFT code, 2 runs (2 to 5 atoms): 11 to 21 s each on 16 vCPUs (Intel Xeon).", "r²SCAN+rVV10 relaxation of a slab in our DFT code, 5 runs (56 to 116 atoms): 36 to 311 s each on 16 vCPUs (AMD EPYC, Intel Xeon).", "r²SCAN+rVV10 single point of a slab in our DFT code, 5 runs (56 to 116 atoms): 64 to 290 s each on 16 vCPUs (AMD EPYC).", "HSE06 band edges of GaAs, at listed points and over the zone, in our DFT code (2 atoms): 12 s on 16 vCPUs (AMD EPYC).", "HSE06 band edges of Sb₂TeSe₂, at listed points and over the zone, in our DFT code (5 atoms): 22 s on 16 vCPUs (Intel Xeon).", "HSE06 band edges of Sb₂TeSe₂ over the zone, without and with spin–orbit coupling, each started from r²SCAN, in our DFT code (5 atoms): 251 s on 16 vCPUs (Intel Xeon)."]}